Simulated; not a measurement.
{"formula": "Sr3Pd3Zn", "space_group": "Cmcm", "property": "plasma frequency and Fermi velocity", "method": {"name": "r²SCAN", "program": "The DFT code and BoltzTraP2 26.3.1", "known_error": "In our tests on 28 metals, its plasma frequencies missed the measured ones by 13% in the median and were mostly too high, most of all in the magnets Fe and FeSn, at 1.7 and 2.6 times the measured."}, "notes": ["BoltzTraP2 interpolated the bands from 5310 irreducible k-points. The sums over the Fermi surface are at 300 K, without spin–orbit coupling. The plasma frequency is Drude's, unscreened. All electrons are taken to have one mean free path λ, which isn't calculated. Correlations that make electrons heavier are left out."], "caution": "The crystal's structure or ground state is in some doubt; see the notes after the results.", "structure": {"cell": {"a": 4.373, "b": 11.117, "c": 14.421}, "sites": [["Sr", "4c", 0, 0.0061, 0.25], ["Sr", "8f", 0, 0.2848, 0.1045], ["Pd", "4c", 0, 0.7028, 0.25], ["Pd", "8f", 0, 0.4289, 0.5824], ["Zn", "4a", 0, 0, 0]], "relaxed_in": "r²SCAN", "starting_structure": "a guess, made by putting other elements into another crystal's structure, and relaxing or resizing it with learned potentials"}, "values": {"plasma_frequency_eV": 3.19, "rms_fermi_velocity_1e5_m_per_s": 4.95, "resistivity_times_mean_free_path_1e-16_ohm_m2": 25.2, "lowest_plasma_frequency_eV": 3.01, "highest_plasma_frequency_eV": 3.45, "resistivity_times_mean_free_path_along_best_axis_1e-16_ohm_m2": 23.0, "resistivity_times_mean_free_path_along_worst_axis_1e-16_ohm_m2": 27.9}, "ground_state": {"method": "r²SCAN", "program": "dft", "energy_above_hull_meV_per_atom": 0, "magnetic_order": "none"}, "notes_on_the_results": {"notes": ["The plasma frequency is 3.45 eV along a, 3.08 along c and 3.01 along b, with a root mean square of 3.19. On their own k-mesh, these sums have 0.40 states per eV and atom at the Fermi level.", "The resistivity times λ is 23.0 × 10⁻¹⁶ Ω m² along a, 25.3 along c and 27.9 along b, with a harmonic mean of 25.2.", "The remaining notes are on the crystal's structure and ground state.", "Learned potentials relaxed some other structures of this formula and put them higher, and DFT didn't calculate them, so one may still be lower."]}, "run_times": {"this_property": ["r²SCAN single point with band energies, 17 runs (14 atoms, 180 k-points): from 16 s (bands at 60 k-points) to 83 s (bands at 320 k-points) on 16 vCPUs (AMD EPYC), summing to 15 min.", "BoltzTraP2, band interpolation and Boltzmann transport, 5 runs (14 atoms, 8 bands): from 5 s (60 irreducible k-points) to 35 s (1,872 irreducible k-points) on 4 vCPUs (AMD EPYC), summing to 60 s.", "BoltzTraP2, band interpolation and Boltzmann transport (14 atoms, 8 bands, 5,310 irreducible k-points): 93 s on 32 vCPUs (AMD EPYC).", "Together these used 4.8 vCPU-hours."]}}